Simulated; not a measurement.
{"material": "I-42d SiO₂(100) on I-42m Cu₂CdGeTe₄(110)", "family": "junctions of semiconductors and insulators", "design": {"substrate": "Cu2CdGeTe4", "film": "SiO2 I-42d", "fit": 1}, "method": "One abrupt interface between two stoichiometric slabs in vacuum, at 0 K, with the film strained to the substrate. Indices are on the axes of each space group's standard setting. Each crystal was relaxed beforehand in r²SCAN+rVV10 in VASP. The learned potential PET-MAD ranked its faces and endings, and with D3 chose the arrangement, and but for magnetic metals and some other magnets set the film's thinning and inner displacements and each slab's far face, which DFT holds as they are. r²SCAN+rVV10 in our DFT code (PAW, 480 eV, dipole correction) relaxed up to 6 Å on each side of the interface, and the same atoms of each slab alone, for up to three pairs of endings. The values are those of the pair with the highest work of separation less the cost of its two cuts, which is the potential's less what the bare slabs gain in DFT. That pair's bare film is then compared, by its shape, with a table, made once beforehand, of the substrates that this library's calculations relaxed for the same cut of its face. Here the most like of them lies clearly above the lowest in a cell that tiles this one, of those with no more paired anions. So the film is also started from that lowest slab, strained to fit, and relaxed and run in the same way as the search's. It ends 0.67 J/m² lower, so the work of separation, the film's bare levels and the dipole are that film's. The field that carries the film's band edges to the interface in the joined cell is still fitted with the search's own film. Band edges are those of the unstrained bulk crystals in HSE06, plus any spin–orbit shift, lined up by the atoms' potentials in each slab's middle, and followed to the interface along any field there. The spin–orbit shifts of Cu₂CdGeTe₄ are HSE06's own, on that build. They're how far the whole zone's edges move, against the mean potential, when the coupling is turned on.", "check_against_measurements": {"summary": "The valence offsets were compared with published measurements on 103 pairs, whatever face was measured, and the conduction offsets on 40, many of them derived from measured gaps. They were 0.91 and 0.93 eV off (root mean square). Half of the valence offsets were within 0.38 eV, but 19 missed by over 1 eV, and the worst by 3.9 eV. Sorted afterwards, those with a face that is said to be made neutral by a partly filled plane, or with a warning of a field, did no better than predicting no change, and those with a gap of over 6 eV were about 1.2 eV off. The work and the dipole are unchecked. About a fifth of the library was added after this comparison: most of its magnets, ordered alloys and semimetals, every crystal of over 24 atoms, and those with Pr, Nd or a noble gas.", "properties": {"valence offset": {"bar": "missed, with a mean error in a change of 0.92 eV, against a bar of 0.35 and 1.76 for predicting no change", "least_change_taken_as_resolved": "0.95 eV"}, "conduction offset": {"bar": "missed, with a mean error in a change of 0.70 eV, against a bar of 0.35 and 1.42 for predicting no change", "least_change_taken_as_resolved": "0.95 eV"}}}, "known_limit": "Our DFT code often warns that a k-mesh, which is shifted off Γ, lacks the crystal's symmetry. For 107 bulk crystals with that warning, the HSE06 gaps were within 0.1 eV of VASP's. Its effect on the slabs is untested.", "warnings": ["Nothing tests how far the two crystals would react in time, or whether this interface could be grown. Other faces, endings or oxygen contents can give very different values."], "caution": "Some of these results are doubtful; see the notes after them.", "substrate": {"formula": "Cu2CdGeTe4", "space_group": "I-42m", "lattice_lengths_A": [6.153, 6.153, 11.938], "face": "(110)", "cells_in_the_ending": 1, "outer_planes_before_relaxing": "CuTe, CdGeTe₂ at 2.2 Å (the cut goes through a plane of Cu₂Te₂, and leaves it partly filled, with CuTe)", "on_the_relaxed_bare_face": "each element's outermost atom lies at a depth of 0.0 Å for Te, 0.8 Å for Cu, 2.2 Å for Ge and 2.8 Å for Cd", "hse06_gap_eV": 0.45, "r2scan_rvv10_gap_without_spin_orbit_coupling_eV": 0.16, "spin_orbit_coupling_included": true, "bare_ionisation_energy_eV": 5.11, "bare_electron_affinity_eV": 4.66}, "film": {"formula": "SiO2", "space_group": "I-42d", "lattice_lengths_A": [4.886, 4.886, 7.298], "face": "(100)", "cells_in_the_ending": 1, "outer_planes_before_relaxing": "O, O at 0.7 Å, Si₂ at 1.2 Å, O at 1.7 Å (the cut goes through a plane of O₂, and leaves it partly filled, with O)", "on_the_relaxed_bare_face": "each element's outermost atom lies at a depth of 0.0 Å for O and 1.2 Å for Si", "note": "The lattice lengths are the unstrained crystal's, and the bare levels the strained film's.", "hse06_gap_eV": 7.83, "r2scan_rvv10_gap_without_spin_orbit_coupling_eV": 6.53, "spin_orbit_coupling_included": false, "bare_ionisation_energy_eV": 9.75, "bare_electron_affinity_eV": 1.93}, "fit": "3 cells of SiO₂(100) on 2 of Cu₂CdGeTe₄(110), with [011] along [1-10], in 103.9 Å² and 240 atoms; the film is strained by +1.2% and −4.0% in the plane and +1.0% along its normal", "values": {"valence_offset_eV": -5.28, "conduction_offset_eV": 2.09, "work_of_separation_J_per_m2": 0.55, "shortest_distance_across_A": 1.86, "interface_dipole_eV": -0.64, "alignment": "straddling (type I), with the lower conduction edge in Cu₂CdGeTe₄ and the higher valence edge in Cu₂CdGeTe₄"}, "standard_errors": {}, "definitions": {"valence_offset_eV": "The film's valence edge less the substrate's.", "conduction_offset_eV": "The film's conduction edge less the substrate's.", "work_of_separation_J_per_m2": "The energy to part the interface into two relaxed slabs, with the film still strained.", "shortest_distance_across_A": "The shortest distance between an atom of the substrate and one of the film.", "interface_dipole_eV": "How far joining raises the film's levels against the substrate's, from where a common vacuum level puts them."}, "search": ["the learned potential PET-MAD, with D3's dispersion, relaxed 32 placings, and has a work of separation of 1.26 J/m² for this one, against its own bare slabs", "Cu₂CdGeTe₄ ends, before relaxing and in one cell of its face, in CuTe, CdGeTe₂ at 2.2 Å (the cut goes through a plane of Cu₂Te₂, and leaves it partly filled, with CuTe)", "SiO₂ ends, before relaxing and in one cell of its face, in O, O at 0.7 Å, Si₂ at 1.2 Å, O at 1.7 Å (the cut goes through a plane of O₂, and leaves it partly filled, with O)"], "other_endings": [], "bonding": "shortest distance across 1.86 Å (O–Cu, the film's atom first); contacts within 1.17 times their covalent radii and 0.7 Å of both atoms' shortest: O–Cu 1.9 per nm² at 1.86–1.92 Å, O–Cd 1.9 per nm² at 2.24–2.29 Å, Si–Te 1.9 per nm² at 2.49–2.55 Å", "structure": {"cell_A": [[5.125, 7.032, 0.0], [-9.647, 7.032, 0.0], [0.0, 0.0, 60.48]], "symbols": "Cu Te Cd Ge Te Te Te Cu Cu Te Cd Ge Te Te Te Cu Cu Te Cd Ge Te Te Te Cu Cu Te Cd Ge Te Te Te Cu Cu Te Cd Ge Te Te Te Cu Cu Te Cd Ge Te Te Te Cu Cu Te Cd Ge Te Te Te Cu Cu Te Cd Ge Te Te Te Cu Cu Te Cd Ge Te Te Te Cu Cu Te Cd Ge Te Te Te Cu Cu Te Cd Ge Te Te Te Cu Cu Te Cd Ge Te Te Te Cu O O Si Si O O O O Si Si O O O O Si Si O O O O Si Si O O O O Si Si O O O O Si Si O O O O Si Si O O O O Si Si O O O O Si Si O O O O Si Si O O O O Si Si O O O O Si Si O O O O Si Si O O O O Si Si O O O O Si Si O O O O Si Si O O O O Si Si O O O O Si Si O O O O Si Si O O O O Si Si O O O O Si Si O O O O Si Si O O O O Si Si O O O O Si Si O O", "substrate_atoms": 96, "positions_from_the_learned_potential_A": [[2.07, 7.64, 7.93], [-3.09, 8.11, 7.12], [-6.55, 10.47, 9.96], [-2.29, 7.03, 9.28], [-7.11, 7.77, 9.55], [-4.15, 11.47, 9.08], [-3.51, 8.02, 11.42], [-1.27, 3.59, 11.43], [1.56, 7.01, 11.64], [1.21, 4.49, 11.71], [-2.26, 7.03, 13.74], [-7.08, 10.55, 13.74], [-4.55, 11.24, 13.74], [-6.96, 7.92, 13.74], [1.23, 4.48, 15.79], [1.43, 7.03, 15.92], [-1.13, 3.52, 15.92], [-3.59, 8.0, 16.04], [-7.08, 10.55, 18.09], [-2.26, 7.03, 18.09], [-7.11, 7.72, 18.09], [-4.4, 11.44, 18.09], [-3.59, 8.0, 20.14], [-1.13, 3.52, 20.27], [1.43, 7.03, 20.27], [1.23, 4.48, 20.39], [-2.26, 7.03, 22.44], [-7.08, 10.55, 22.44], [-4.55, 11.24, 22.44], [-6.96, 7.92, 22.44], [1.23, 4.48, 24.49], [1.43, 7.03, 24.62], [-1.13, 3.52, 24.62], [-3.59, 8.0, 24.74], [-7.08, 10.55, 26.79], [-2.26, 7.03, 26.79], [-7.11, 7.72, 26.79], [-4.4, 11.44, 26.79], [-3.54, 7.96, 29.0], [-1.14, 3.45, 28.92], [1.43, 6.95, 28.92], [1.2, 4.42, 28.99], [-0.01, 0.35, 31.41], [2.55, 3.56, 31.07], [-4.64, 11.56, 30.95], [-6.9, 8.02, 31.37], [0.86, 4.73, 32.72], [-3.42, 10.36, 32.62], [-5.31, 7.64, 7.93], [-0.83, 1.07, 7.12], [-4.29, 3.44, 9.96], [5.1, 7.03, 9.28], [0.28, 7.77, 9.55], [-1.89, 4.44, 9.08], [-1.25, 0.99, 11.42], [-3.53, 10.62, 11.43], [-5.83, 7.01, 11.64], [-1.05, 11.52, 11.71], [-9.65, 7.03, 13.74], [-4.82, 3.52, 13.74], [-2.29, 4.21, 13.74], [0.42, 7.92, 13.74], [-1.03, 11.52, 15.79], [-5.95, 7.03, 15.92], [-3.39, 10.55, 15.92], [-1.33, 0.97, 16.04], [-4.82, 3.52, 18.09], [-4.52, 14.06, 18.09], [0.28, 7.72, 18.09], [-2.14, 4.41, 18.09], [-1.33, 0.97, 20.14], [-3.39, 10.55, 20.27], [-5.95, 7.03, 20.27], [-1.03, 11.52, 20.39], [-4.52, 14.06, 22.44], [-4.82, 3.52, 22.44], [-2.29, 4.21, 22.44], [0.42, 7.92, 22.44], [-1.03, 11.52, 24.49], [-5.95, 7.03, 24.62], [-3.39, 10.55, 24.62], [3.8, 8.0, 24.74], [0.3, 10.55, 26.79], [-4.52, 14.06, 26.79], [0.28, 7.72, 26.79], [-2.14, 4.41, 26.79], [3.79, 7.96, 28.87], [-3.37, 10.51, 28.96], [-6.01, 7.18, 29.1], [-6.19, 4.57, 29.03], [-2.1, 7.08, 31.47], [0.3, 10.34, 30.85], [-2.41, 4.23, 30.97], [0.58, 7.8, 31.11], [-0.95, 10.91, 33.04], [-0.97, 3.0, 32.56], [1.42, 5.77, 53.36], [-1.44, 8.09, 52.7], [-0.8, 9.62, 52.31], [-1.64, 6.87, 51.75], [-0.73, 5.62, 51.67], [-2.93, 6.78, 50.86], [-0.08, 9.19, 50.87], [-4.0, 4.43, 50.17], [-3.58, 5.88, 49.63], [0.61, 10.01, 49.67], [-4.81, 6.76, 49.09], [1.11, 5.57, 48.43], [-2.51, 5.73, 48.44], [-1.45, 7.99, 47.69], [0.51, 4.76, 47.17], [-1.91, 6.53, 47.17], [-0.7, 5.64, 46.58], [-2.96, 6.74, 45.96], [0.04, 9.24, 45.96], [-4.02, 4.47, 45.22], [-3.56, 5.93, 44.7], [0.65, 10.05, 44.7], [-4.77, 6.81, 44.12], [1.11, 5.57, 43.49], [-2.52, 5.72, 43.49], [-1.45, 7.99, 42.75], [0.51, 4.76, 42.24], [-1.91, 6.53, 42.24], [-0.7, 5.64, 41.65], [-2.96, 6.74, 41.03], [0.04, 9.24, 41.03], [-4.02, 4.47, 40.29], [-3.56, 5.93, 39.77], [0.65, 10.05, 39.77], [-4.78, 6.81, 39.14], [1.03, 5.46, 38.57], [-2.49, 5.84, 38.57], [-1.54, 8.12, 37.44], [0.4, 4.79, 37.24], [-2.01, 6.61, 37.25], [-0.82, 5.72, 36.64], [-3.37, 6.65, 36.19], [0.17, 9.63, 36.06], [-3.39, 4.38, 34.79], [-3.35, 5.99, 34.5], [0.85, 10.05, 34.66], [-4.85, 6.65, 34.37], [-2.23, 6.55, 33.59], [-6.72, 8.11, 53.36], [0.06, 3.4, 52.7], [0.71, 4.93, 52.31], [-0.13, 2.19, 51.75], [-8.87, 7.96, 51.67], [-1.42, 2.09, 50.86], [1.42, 4.5, 50.87], [2.63, 6.78, 50.17], [3.05, 8.23, 49.63], [2.11, 5.32, 49.67], [1.82, 9.11, 49.09], [-7.03, 7.91, 48.43], [-1.01, 1.04, 48.44], [0.05, 3.3, 47.69], [-7.63, 7.1, 47.17], [-0.41, 1.84, 47.17], [-8.84, 7.99, 46.58], [-1.45, 2.05, 45.96], [1.55, 4.55, 45.96], [2.62, 6.82, 45.22], [3.07, 8.27, 44.7], [2.16, 5.36, 44.7], [1.86, 9.16, 44.12], [-7.03, 7.91, 43.49], [-1.01, 1.04, 43.49], [0.05, 3.3, 42.75], [-7.63, 7.1, 42.24], [-0.41, 1.84, 42.24], [-8.84, 7.99, 41.65], [-1.45, 2.05, 41.03], [1.55, 4.55, 41.03], [2.62, 6.82, 40.29], [3.07, 8.27, 39.77], [2.16, 5.36, 39.77], [1.86, 9.16, 39.17], [-7.08, 7.95, 38.63], [-1.02, 1.06, 38.52], [-0.13, 3.29, 37.48], [-7.62, 7.06, 37.42], [-0.43, 1.73, 37.16], [-8.72, 7.98, 36.67], [-1.45, 1.6, 35.91], [1.54, 4.73, 36.09], [2.95, 6.41, 34.67], [3.18, 8.01, 34.49], [2.35, 4.92, 34.73], [1.77, 8.81, 34.19], [-0.94, 1.22, 33.26], [-0.09, 10.45, 53.36], [-2.95, 12.78, 52.7], [-7.43, 7.28, 52.31], [-3.14, 11.56, 51.75], [-2.23, 10.31, 51.67], [-4.44, 11.47, 50.86], [-6.72, 6.84, 50.87], [-5.51, 9.12, 50.17], [-5.09, 10.57, 49.63], [-6.03, 7.66, 49.67], [-6.32, 11.45, 49.09], [-0.4, 10.26, 48.43], [-4.02, 10.42, 48.44], [-2.96, 12.67, 47.69], [-1.0, 9.44, 47.17], [-3.42, 11.22, 47.17], [-2.21, 10.33, 46.58], [-4.46, 11.42, 45.96], [-6.59, 6.9, 45.96], [-5.52, 9.16, 45.22], [-5.07, 10.62, 44.7], [-5.98, 7.7, 44.7], [-6.28, 11.5, 44.12], [-0.39, 10.25, 43.49], [-4.03, 10.41, 43.49], [-2.96, 12.67, 42.75], [-1.0, 9.44, 42.24], [-3.42, 11.22, 42.24], [-2.21, 10.33, 41.65], [-4.46, 11.42, 41.03], [-6.59, 6.9, 41.03], [-5.52, 9.16, 40.29], [-5.07, 10.62, 39.77], [-5.98, 7.7, 39.77], [-6.27, 11.52, 39.16], [-0.41, 10.23, 38.57], [-3.97, 10.37, 38.61], [-3.17, 12.74, 37.95], [-0.97, 9.62, 37.2], [-3.45, 11.27, 37.39], [-2.15, 10.58, 36.72], [-4.54, 11.34, 36.2], [-6.33, 6.55, 36.53], [-5.26, 8.81, 36.17], [-4.92, 10.12, 35.19], [-5.06, 7.26, 35.86], [-6.27, 10.73, 34.5], [-3.85, 9.53, 34.21]], "relaxed_positions_A": [[2.07, 7.64, 7.93], [-3.09, 8.11, 7.12], [-6.55, 10.47, 9.96], [-2.29, 7.03, 9.28], [-7.11, 7.77, 9.55], [-4.15, 11.47, 9.08], [-3.51, 8.02, 11.42], [-1.27, 3.59, 11.43], [1.56, 7.01, 11.64], [1.21, 4.49, 11.71], [-2.26, 7.03, 13.74], [-7.08, 10.55, 13.74], [-4.55, 11.24, 13.74], [-6.96, 7.92, 13.74], [1.23, 4.48, 15.79], [1.43, 7.03, 15.92], [-1.13, 3.52, 15.92], [-3.59, 8.0, 16.04], [-7.08, 10.55, 18.09], [-2.26, 7.03, 18.09], [-7.11, 7.72, 18.09], [-4.4, 11.44, 18.09], [-3.59, 8.0, 20.14], [-1.13, 3.52, 20.27], [1.43, 7.03, 20.27], [1.23, 4.48, 20.39], [-2.26, 7.03, 22.44], [-7.08, 10.55, 22.44], [-4.55, 11.24, 22.44], [-6.96, 7.92, 22.44], [1.23, 4.48, 24.49], [1.43, 7.03, 24.62], [-1.13, 3.52, 24.62], [-3.59, 8.0, 24.74], [-7.08, 10.55, 26.79], [-2.26, 7.03, 26.79], [-7.11, 7.72, 26.79], [-4.4, 11.44, 26.79], [-3.56, 7.98, 29.0], [-1.13, 3.45, 28.91], [1.42, 6.95, 28.92], [1.21, 4.42, 29.0], [-0.01, 0.32, 31.37], [2.56, 3.54, 31.07], [-4.61, 11.51, 31.0], [-6.9, 7.99, 31.38], [0.82, 4.72, 32.73], [-3.3, 10.37, 32.68], [-5.31, 7.64, 7.93], [-0.83, 1.07, 7.12], [-4.29, 3.44, 9.96], [5.1, 7.03, 9.28], [0.28, 7.77, 9.55], [-1.89, 4.44, 9.08], [-1.25, 0.99, 11.42], [-3.53, 10.62, 11.43], [-5.83, 7.01, 11.64], [-1.05, 11.52, 11.71], [-9.65, 7.03, 13.74], [-4.82, 3.52, 13.74], [-2.29, 4.21, 13.74], [0.42, 7.92, 13.74], [-1.03, 11.52, 15.79], [-5.95, 7.03, 15.92], [-3.39, 10.55, 15.92], [-1.33, 0.97, 16.04], [-4.82, 3.52, 18.09], [-4.52, 14.06, 18.09], [0.28, 7.72, 18.09], [-2.14, 4.41, 18.09], [-1.33, 0.97, 20.14], [-3.39, 10.55, 20.27], [-5.95, 7.03, 20.27], [-1.03, 11.52, 20.39], [-4.52, 14.06, 22.44], [-4.82, 3.52, 22.44], [-2.29, 4.21, 22.44], [0.42, 7.92, 22.44], [-1.03, 11.52, 24.49], [-5.95, 7.03, 24.62], [-3.39, 10.55, 24.62], [3.8, 8.0, 24.74], [0.3, 10.55, 26.79], [-4.52, 14.06, 26.79], [0.28, 7.72, 26.79], [-2.14, 4.41, 26.79], [3.78, 7.95, 28.88], [-3.38, 10.52, 28.94], [-6.03, 7.18, 29.09], [-6.21, 4.58, 29.02], [-2.13, 7.07, 31.4], [0.32, 10.32, 30.79], [-2.4, 4.23, 30.96], [0.57, 7.79, 31.13], [-0.9, 10.97, 33.01], [-0.98, 2.97, 32.54], [1.42, 5.77, 53.34], [-1.44, 8.09, 52.69], [-0.8, 9.62, 52.3], [-1.63, 6.88, 51.73], [-0.72, 5.62, 51.66], [-2.93, 6.78, 50.84], [-0.08, 9.19, 50.85], [-4.0, 4.43, 50.15], [-3.58, 5.89, 49.61], [0.61, 10.01, 49.65], [-4.81, 6.77, 49.08], [1.11, 5.57, 48.42], [-2.51, 5.73, 48.42], [-1.45, 7.99, 47.67], [0.51, 4.76, 47.15], [-1.91, 6.53, 47.15], [-0.7, 5.65, 46.57], [-2.96, 6.74, 45.94], [0.04, 9.24, 45.94], [-4.02, 4.47, 45.2], [-3.56, 5.93, 44.69], [0.65, 10.05, 44.69], [-4.77, 6.82, 44.1], [1.11, 5.57, 43.48], [-2.52, 5.73, 43.48], [-1.45, 7.99, 42.74], [0.51, 4.76, 42.22], [-1.91, 6.53, 42.22], [-0.7, 5.65, 41.63], [-2.96, 6.74, 41.01], [0.04, 9.24, 41.01], [-4.02, 4.47, 40.27], [-3.56, 5.93, 39.75], [0.65, 10.05, 39.75], [-4.78, 6.81, 39.15], [1.02, 5.46, 38.58], [-2.48, 5.85, 38.57], [-1.54, 8.13, 37.46], [0.4, 4.79, 37.22], [-2.01, 6.62, 37.23], [-0.82, 5.72, 36.64], [-3.37, 6.67, 36.2], [0.18, 9.64, 36.07], [-3.39, 4.4, 34.84], [-3.35, 5.98, 34.47], [0.84, 10.06, 34.64], [-4.85, 6.66, 34.38], [-2.23, 6.55, 33.58], [-6.72, 8.11, 53.34], [0.07, 3.41, 52.69], [0.71, 4.93, 52.3], [-0.13, 2.19, 51.73], [-8.86, 7.97, 51.66], [-1.42, 2.09, 50.84], [1.43, 4.5, 50.85], [2.64, 6.78, 50.15], [3.05, 8.23, 49.61], [2.12, 5.32, 49.65], [1.82, 9.11, 49.08], [-7.03, 7.92, 48.42], [-1.0, 1.04, 48.42], [0.05, 3.3, 47.67], [-7.63, 7.1, 47.15], [-0.4, 1.85, 47.15], [-8.84, 7.99, 46.57], [-1.45, 2.05, 45.94], [1.55, 4.56, 45.94], [2.62, 6.82, 45.2], [3.07, 8.28, 44.69], [2.16, 5.36, 44.69], [1.86, 9.16, 44.1], [-7.03, 7.91, 43.48], [-1.01, 1.04, 43.48], [0.05, 3.3, 42.74], [-7.63, 7.1, 42.22], [-0.4, 1.85, 42.22], [-8.84, 7.99, 41.63], [-1.45, 2.05, 41.01], [1.55, 4.56, 41.01], [2.62, 6.82, 40.27], [3.07, 8.28, 39.75], [2.16, 5.36, 39.75], [1.86, 9.16, 39.17], [-7.1, 7.95, 38.64], [-1.0, 1.07, 38.52], [-0.14, 3.29, 37.5], [-7.61, 7.06, 37.4], [-0.42, 1.73, 37.14], [-8.71, 7.99, 36.67], [-1.45, 1.6, 35.92], [1.55, 4.73, 36.11], [2.94, 6.41, 34.7], [3.18, 8.01, 34.48], [2.32, 4.93, 34.71], [1.77, 8.82, 34.21], [-0.93, 1.19, 33.27], [-0.09, 10.46, 53.34], [-2.95, 12.78, 52.69], [-7.43, 7.28, 52.3], [-3.14, 11.57, 51.73], [-2.23, 10.31, 51.66], [-4.44, 11.47, 50.84], [-6.71, 6.85, 50.85], [-5.5, 9.12, 50.15], [-5.09, 10.57, 49.61], [-6.02, 7.67, 49.65], [-6.32, 11.45, 49.08], [-0.4, 10.26, 48.42], [-4.02, 10.42, 48.42], [-2.96, 12.68, 47.67], [-1.0, 9.45, 47.15], [-3.42, 11.22, 47.15], [-2.21, 10.33, 46.57], [-4.46, 11.43, 45.94], [-6.59, 6.9, 45.94], [-5.52, 9.16, 45.2], [-5.07, 10.62, 44.69], [-5.98, 7.71, 44.69], [-6.28, 11.51, 44.1], [-0.39, 10.26, 43.48], [-4.03, 10.42, 43.48], [-2.96, 12.68, 42.74], [-1.0, 9.45, 42.22], [-3.42, 11.22, 42.22], [-2.21, 10.33, 41.63], [-4.46, 11.43, 41.01], [-6.59, 6.9, 41.01], [-5.52, 9.16, 40.27], [-5.07, 10.62, 39.75], [-5.98, 7.71, 39.75], [-6.27, 11.52, 39.16], [-0.42, 10.23, 38.58], [-3.96, 10.37, 38.62], [-3.16, 12.74, 37.95], [-0.97, 9.62, 37.18], [-3.46, 11.27, 37.37], [-2.16, 10.58, 36.72], [-4.55, 11.35, 36.2], [-6.32, 6.56, 36.54], [-5.29, 8.83, 36.18], [-4.94, 10.13, 35.18], [-5.06, 7.29, 35.85], [-6.29, 10.74, 34.51], [-3.86, 9.52, 34.24]], "largest_force_eV_per_A": 0.054}, "notes_on_the_results": {"warnings": ["Cu₂CdGeTe₄'s bare levels, and so the dipole, are those of its partly filled plane, and may be far from a real surface's. So may the line-up, where the crystals hardly bond.", "The slab of SiO₂ carries a field, by which its levels are put 0.15 eV higher at the interface than in its middle. The values are less sure for that.", "Alone, the slab of SiO₂ has states deep in its gap, as a face that isn't fully reconstructed does. Its bare levels, the dipole and the work may therefore be far from a real surface's, and so may the line-up where the crystals hardly bond.", "The joined cell has rearranged, moving an atom of Si in SiO₂ by 1.4 Å, and another search could end elsewhere.", "Alone, the slab of SiO₂ has rearranged, moving an atom of O by 2.1 Å. Its bare levels are that slab's, and the work is measured against it.", "The joined cell is the search's own, and wasn't started again from the lower bare film, so it may not be the lowest. A lower one would have a higher work, and could have another line-up and dipole.", "The comparison with measurements had each search's own bare slabs and joined cell, so it doesn't test a work that is found this way.", "The comparison with measurements had no search of the whole zone, and took every spin–orbit shift from r²SCAN, so it doesn't test how the edges of Cu₂CdGeTe₄ are found here."]}, "run_times": ["structure search with the learned potential PET-MAD and D3 (240 atoms): 663 s on 16 vCPUs (AMD EPYC).", "r²SCAN+rVV10 potentials and edges of a bulk crystal in our DFT code, 2 runs (6 to 8 atoms): 6 to 7 s each on 16 vCPUs (AMD EPYC).", "HSE06 band edges of a bulk crystal in our DFT code, 2 runs (6 to 8 atoms): 8 to 37 s each on 16 vCPUs (AMD EPYC).", "r²SCAN+rVV10 relaxation of a slab in our DFT code, 3 runs (96 to 240 atoms): 189 to 1,297 s each on 16 vCPUs (Intel Xeon).", "r²SCAN+rVV10 single point of a slab in our DFT code, 3 runs (96 to 240 atoms): 119 to 979 s each on 16 vCPUs (Intel Xeon).", "r²SCAN+rVV10 relaxation of the film that starts from the table's slab in our DFT code (144 atoms): 380 s on 16 vCPUs (Intel Xeon).", "r²SCAN+rVV10 single point of the film that starts from the table's slab in our DFT code (144 atoms): 82 s on 16 vCPUs (Intel Xeon).", "HSE06 band edges of Cu₂CdGeTe₄, at listed points and over the zone, in our DFT code (8 atoms): 32 s on 16 vCPUs (AMD EPYC).", "HSE06 band edges of Cu₂CdGeTe₄ over the zone, without and with spin–orbit coupling, each started from r²SCAN, in our DFT code (8 atoms): 765 s on 16 vCPUs (Intel Xeon).", "HSE06 band edges of SiO₂, at listed points and over the zone, in our DFT code (6 atoms): 9 s on 16 vCPUs (AMD EPYC)."]}